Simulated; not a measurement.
{"formula": "La3Al2Si2", "space_group": "Immm", "property": "altermagnetism and spin splitting", "method": {"name": "r²SCAN", "program": "dft", "known_error": "Its classing of a given order agreed with a second analysis for all 137 antiferromagnets in our tests, so it is as sure as the calculated order and structure."}, "notes": ["These values belong to the calculated collinear order, which may well not be the real one, and another order would have others.", "In the calculated order, spins are parallel out to 7.04 Å, and opposed in all of the La2–La2 pairs at 7.21 Å and in none at 7.50 Å. An element's sites are numbered as they come in the structure. The real crystal's pattern can be another.", "The remaining notes are on the crystal's structure and ground state.", "r²SCAN can give a metal moments that are too large, or that the real one lacks, and can choose the wrong order."], "caution": "The crystal's structure or ground state is in some doubt; see the notes after the results.", "structure": {"cell": {"a": 4.149, "b": 4.534, "c": 19.208}, "sites": [["La", "2a", 0, 0, 0], ["La", "4j", 0.5, 0, 0.1878], ["Al", "4i", 0, 0, 0.4334], ["Si", "4j", 0.5, 0, 0.3606]], "relaxed_in": "r²SCAN", "starting_structure": "a guess, made by putting other elements into another crystal's structure, and relaxing or resizing it with learned potentials"}, "values": {"is_altermagnet": false, "largest_spin_moment_within_a_sphere_μB": 0.19}, "ground_state": {"method": "r²SCAN", "program": "dft", "energy_above_hull_meV_per_atom": 0, "magnetic_order": "antiferromagnetic"}, "notes_on_the_results": {"notes": ["It isn't an altermagnet, since a translation takes one spin's atoms to the other's, which makes the two spins' bands the same at every k-point. None of the orders that were searched is one.", "The remaining notes are on the crystal's structure and ground state.", "Learned potentials relaxed some other structures of this formula and put them higher, and DFT didn't calculate them, so one may still be lower."]}}